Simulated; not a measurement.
{"property": "wetting of a surface by a metal: the energies of its first pseudomorphic layers", "metal": "Ru", "substrate": "Ag(111)", "series": ["Whole layers on Ag(111), by the metal", "Whole layers of Ru, by the substrate"], "slab": "The slab was cut from the bulk crystal, and its lowest 2 atoms are held. Its cell has 8 atoms.", "method": "Plane-wave PAW DFT, with a dipole correction, a 17×17 k-mesh and 0.15 eV of Gaussian smearing, from which the energies are extrapolated to none. r²SCAN+rVV10 (cutoff 450 eV) chose the structures. PBEsol (420 eV), rev-vdW-DF2 (420 eV) and RPBE (420 eV) relaxed those again wherever they give a value, with no wider search. Each of these has its own lattice constant. In the DFT code each final energy had a search for lower electronic states with collinear spins, which doesn't try every magnetic order. There is no spin–orbit, zero-point or thermal term, and no vibrations were calculated. The free atom is in each method's lowest state, which needn't be the real atom's.", "search": "Each layer has one atom in the face's smallest cell. It was relaxed from each deep hollow of the best stack so far. Each method then relaxed the best again from a shifted start with no symmetry, while the other places may be saddles. The buried layer began as the first, with its atom and the substrate's top one swapped. The face's smallest cell allows nothing with a longer period, such as a slightly denser or looser layer, a dislocation, a ripple, or an alloy or antiferromagnetic order within a layer, any of which could lie lower. The clean face is unreconstructed too, which favours wetting where the real one reconstructs.", "definitions": "A layer's energy is the best stack's with it less the best without it, for each atom, over the unstrained bulk metal. If the first is negative, a whole layer is lower than large islands on this bare surface, so the metal wets it in equilibrium. If it's positive, this pseudomorphic layer alone doesn't wet.", "known_errors": "This method missed our own mark against measurements. In r²SCAN+rVV10 the first layer's sign gave the observed growth in 29 of 35 pairs, and wrongly said 'wets' in 1 and 'does not wet' in 5, while guessing that metals alone are wetted gets 29. Most of the latter misses are cobalt's. Real growth needn't be in equilibrium, and no nitride or carbide was among those pairs. On twelve of their own faces, metals' layers, which should be zero, were within 0.04 eV of it (about 1% of their cohesive energies). The smallest cell can hold a layer that isn't stable. Growing a stack layer by layer can miss a lower one. ", "layers'_energies_over_the_bulk_metal_eV": {"layer 1": {"r²SCAN+rVV10": 1.76, "PBEsol": 1.91, "rev-vdW-DF2": 1.89, "RPBE": 1.9}, "layer 2": {"r²SCAN+rVV10": -0.08, "PBEsol": -0.3, "rev-vdW-DF2": -0.24, "RPBE": -0.12}, "layer 3": {"r²SCAN+rVV10": 0.23, "PBEsol": 0.2, "rev-vdW-DF2": 0.23, "RPBE": 0.3}}, "agreement_on_the_sign": {"layer 1": "all 4 methods agree", "layer 2": "all 4 methods agree", "layer 3": "all 4 methods agree"}, "first_layer's_change_of_the_surface_energy_J_per_m2": {"r²SCAN+rVV10": 3.92, "PBEsol": 4.3, "rev-vdW-DF2": 4.15, "RPBE": 3.96}, "first_layer's_binding_against_free_atoms_eV": {"r²SCAN+rVV10": 4.91, "PBEsol": 5.86, "rev-vdW-DF2": 5.27, "RPBE": 4.08}, "first_layer_buried_under_the_substrate's_top_layer_over_lying_on_it_eV": {"r²SCAN+rVV10": -0.46, "PBEsol": -0.48, "rev-vdW-DF2": -0.47, "RPBE": -0.48}, "free_atom's_unpaired_electrons": {"r²SCAN+rVV10": 4.0, "PBEsol": 4.0, "rev-vdW-DF2": 4.0, "RPBE": 4.0}, "bulk_metal_cohesive_energy_eV": {"r²SCAN+rVV10": 6.67, "PBEsol": 7.77, "rev-vdW-DF2": 7.16, "RPBE": 5.98}, "in_r²SCAN+rVV10": {"surface_cell_ang": [[2.883, 0.0], [1.441, 2.497]], "bulk_metal": "hcp, with a = 2.697 Å and c = 4.253 Å", "principal_strains_of_the_layers_percent": {"against its own hcp (0001)": [6.9, 6.9]}, "clean_slab": {"work_function_eV": 4.48}, "with 1 layer": {"neighbours_beneath_from_the_first_layer_up": ["3 Ag at 2.82 Å, and straight above Ag at a depth of 6.98 Å"], "top_layer's_other_places_over_this_one_eV": {"3 Ag at 2.83 Å, and straight above Ag at a depth of 4.64 Å": 0.01}, "bader_charges_from_the_first_layer_up_e": [-0.01], "Hirshfeld_moments_from_the_first_layer_up_muB": [1.76], "top_layer's_d_band_centre_within_-10_to_8_eV_of_the_Fermi_level_eV": -0.97, "work_function_eV": 5.15, "atoms_ang": ["Ag 1.441 0.832 2.000", "Ag 2.883 1.664 4.354", "Ag 0.000 0.000 6.702", "Ag 1.441 0.832 9.057", "Ag 2.882 1.664 11.410", "Ag -0.001 0.000 13.768", "Ag 1.440 0.832 16.122", "Ag 2.881 1.664 18.471", "Ru 4.323 2.497 20.752"]}, "with 2 layers": {"neighbours_beneath_from_the_first_layer_up": ["3 Ag at 2.86 Å, and straight above Ag at a depth of 7.04 Å", "3 Ru at 2.52 Å, and straight above Ag at a depth of 4.22 Å"], "top_layer's_other_places_over_this_one_eV": {"3 Ru at 2.52 Å, and straight above Ag at a depth of 6.61 Å": 0.03}, "bader_charges_from_the_first_layer_up_e": [0.06, -0.04], "Hirshfeld_moments_from_the_first_layer_up_muB": [0.0, 0.0], "top_layer's_d_band_centre_within_-10_to_8_eV_of_the_Fermi_level_eV": -1.59, "work_function_eV": 4.65, "atoms_ang": ["Ag 1.441 0.832 2.000", "Ag 2.883 1.664 4.354", "Ag 0.000 0.000 6.706", "Ag 1.441 0.832 9.065", "Ag 2.883 1.664 11.424", "Ag 0.000 0.000 13.784", "Ag 1.441 0.832 16.140", "Ag 2.883 1.664 18.497", "Ru 4.324 2.496 20.827", "Ru 7.207 4.161 22.719"]}, "with 3 layers": {"neighbours_beneath_from_the_first_layer_up": ["3 Ag at 2.85 Å, and straight above Ag at a depth of 7.02 Å", "3 Ru at 2.58 Å, and straight above Ag at a depth of 4.29 Å", "3 Ru at 2.56 Å, and straight above Ru at a depth of 3.92 Å"], "top_layer's_other_places_over_this_one_eV": {"3 Ru at 2.60 Å, and straight above Ag at a depth of 8.69 Å": 0.41}, "bader_charges_from_the_first_layer_up_e": [-0.02, 0.13, -0.08], "Hirshfeld_moments_from_the_first_layer_up_muB": [0.0, 0.0, 0.0], "top_layer's_d_band_centre_within_-10_to_8_eV_of_the_Fermi_level_eV": -1.43, "work_function_eV": 4.84, "atoms_ang": ["Ag 1.441 0.832 2.000", "Ag 2.883 1.664 4.354", "Ag -0.001 -0.003 6.706", "Ag 1.440 0.826 9.065", "Ag 2.881 1.655 11.425", "Ag -0.002 -0.012 13.784", "Ag 1.439 0.818 16.139", "Ag 2.881 1.649 18.491", "Ru 4.322 2.480 20.803", "Ru 7.205 4.145 22.776", "Ru 8.647 4.977 24.725"]}, "with the buried layer": {"top_atoms_ang": ["Ag 0.002 0.001 13.789", "Ag 1.444 0.833 16.138", "Ru 2.885 1.666 18.434", "Ag 4.327 2.498 20.711"]}}, "run_times": ["r²SCAN+rVV10 relaxation of a bulk metal in the DFT code, 2 runs (1 to 2 atoms): 8 to 12 s each on 8 vCPUs (AMD EPYC).", "r²SCAN+rVV10 relaxation of a clean slab (8 atoms): 63 s on 16 vCPUs (AMD EPYC).", "r²SCAN+rVV10 relaxation of whole layers, with the search for lower states, in the DFT code, 8 runs (9 to 11 atoms): 305 to 621 s each on 8 vCPUs (AMD EPYC).", "r²SCAN+rVV10 relaxation of whole layers from a shifted start, with no symmetry, in the DFT code, 4 runs (9 to 11 atoms): 67 to 109 s each on 8 vCPUs (AMD EPYC).", "PBEsol relaxation of a bulk metal in the DFT code, 2 runs (1 to 2 atoms): 8 s each on 8 vCPUs (AMD EPYC).", "PBEsol relaxation of a clean slab (8 atoms): 5 s on 16 vCPUs (AMD EPYC).", "PBEsol relaxation of whole layers, with the search for lower states, in the DFT code, 4 runs (9 to 11 atoms): 109 to 184 s each on 8 vCPUs (AMD EPYC).", "PBEsol relaxation of whole layers from a shifted start, with no symmetry, in the DFT code, 4 runs (9 to 11 atoms): 46 to 143 s each on 8 vCPUs (AMD EPYC).", "rev-vdW-DF2 relaxation of a bulk metal in the DFT code, 2 runs (1 to 2 atoms): 6 to 9 s each on 8 vCPUs (AMD EPYC).", "rev-vdW-DF2 relaxation of a clean slab (8 atoms): 5 s on 16 vCPUs (AMD EPYC).", "rev-vdW-DF2 relaxation of whole layers, with the search for lower states, in the DFT code, 4 runs (9 to 11 atoms): 102 to 140 s each on 8 vCPUs (AMD EPYC).", "rev-vdW-DF2 relaxation of whole layers from a shifted start, with no symmetry, in the DFT code, 4 runs (9 to 11 atoms): 55 to 89 s each on 8 vCPUs (AMD EPYC).", "RPBE relaxation of a bulk metal in the DFT code, 2 runs (1 to 2 atoms): 8 s each on 8 vCPUs (AMD EPYC).", "RPBE relaxation of a clean slab (8 atoms): 5 s on 16 vCPUs (AMD EPYC).", "RPBE relaxation of whole layers, with the search for lower states, in the DFT code, 4 runs (9 to 11 atoms): 103 to 157 s each on 8 vCPUs (AMD EPYC).", "RPBE relaxation of whole layers from a shifted start, with no symmetry, in the DFT code, 4 runs (9 to 11 atoms): 45 to 61 s each on 8 vCPUs (AMD EPYC).", "r²SCAN+rVV10 single point of a clean slab, with the search for lower states, in the DFT code (8 atoms): 64 s on 16 vCPUs (AMD EPYC).", "r²SCAN+rVV10 states of a free atom in the DFT code (1 atoms): 40 s on 8 vCPUs (AMD EPYC).", "PBEsol single point of a clean slab, with the search for lower states, in the DFT code (8 atoms): 34 s on 16 vCPUs (AMD EPYC).", "PBEsol states of a free atom in the DFT code (1 atoms): 14 s on 8 vCPUs (AMD EPYC).", "rev-vdW-DF2 single point of a clean slab, with the search for lower states, in the DFT code (8 atoms): 40 s on 16 vCPUs (AMD EPYC).", "rev-vdW-DF2 states of a free atom in the DFT code (1 atoms): 24 s on 8 vCPUs (AMD EPYC).", "RPBE single point of a clean slab, with the search for lower states, in the DFT code (8 atoms): 42 s on 16 vCPUs (AMD EPYC).", "RPBE states of a free atom in the DFT code (1 atoms): 16 s on 8 vCPUs (AMD EPYC)."]}